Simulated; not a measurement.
{"formula": "NbNi15Si4", "space_group": "P4/mmm", "property": "plasma frequency and Fermi velocity", "method": {"name": "r²SCAN", "program": "The DFT code and BoltzTraP2 26.3.1", "known_error": "In our tests on 28 metals, its plasma frequencies missed the measured ones by 13% in the median and were mostly too high, most of all in the magnets Fe and FeSn, at 1.7 and 2.6 times the measured."}, "notes": ["BoltzTraP2 interpolated the bands from 112 irreducible k-points. The sums over the Fermi surface are at 300 K, without spin–orbit coupling. The plasma frequency is Drude's, unscreened. All electrons are taken to have one mean free path λ, which isn't calculated. Correlations that make electrons heavier are left out."], "structure": {"cell": {"a": 3.511, "c": 17.42}, "sites": [["Nb", "1a", 0, 0, 0], ["Ni", "1c", 0.5, 0.5, 0], ["Ni", "2e", 0, 0.5, 0.5], ["Ni", "2h", 0.5, 0.5, 0.2049], ["Ni", "2h", 0.5, 0.5, 0.4014], ["Ni", "4i", 0, 0.5, 0.1067], ["Ni", "4i", 0, 0.5, 0.3032], ["Si", "2g", 0, 0, 0.2078], ["Si", "2g", 0, 0, 0.4027]], "relaxed_in": "r²SCAN", "starting_structure": "a guess, made by putting other elements into a known structure and scaling its cell"}, "values": {"plasma_frequency_eV": 1.91, "rms_fermi_velocity_1e5_m_per_s": 2.88, "resistivity_times_mean_free_path_1e-16_ohm_m2": 39.7, "lowest_plasma_frequency_eV": 1.14, "highest_plasma_frequency_eV": 2.2, "resistivity_times_mean_free_path_along_best_axis_1e-16_ohm_m2": 29.6, "resistivity_times_mean_free_path_along_worst_axis_1e-16_ohm_m2": 124}, "ground_state": {"method": "r²SCAN", "program": "dft", "energy_above_hull_meV_per_atom": 12, "magnetic_order": "none"}, "notes_on_the_results": {"notes": ["The plasma frequency is 2.20 eV in the ab plane and 1.14 along c, with a root mean square of 1.91. On their own k-mesh, these sums have 0.18 states per eV and atom at the Fermi level.", "The resistivity times λ is 29.6 × 10⁻¹⁶ Ω m² in the ab plane and 124 along c, with a harmonic mean of 39.7."]}, "run_times": {"this_property": ["r²SCAN single point with band energies, 3 runs (20 atoms, 256 k-points): from 17 s (bands at 112 k-points) to 62 s (bands at 320 k-points) on 16 vCPUs (Intel Xeon), summing to 97 s.", "BoltzTraP2, band interpolation and Boltzmann transport, 2 runs (20 atoms, 14 bands): 5 s (56 irreducible k-points) and 5 s (112 irreducible k-points) on 4 vCPUs (AMD EPYC).", "Together these used 27 vCPU-minutes."]}}